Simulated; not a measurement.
{"title": "P dissolved in W, between its sites and at its vacancies", "series": ["Light impurities in W, at vacancies", "Light impurities in W, between the sites", "P in elemental metals, at vacancies", "P in elemental metals, between the sites"], "method": "Plane-wave PAW DFT in VASP 6.6.1, in a neutral periodic cell of the ideal crystal, of fixed size, with no spin–orbit coupling. The supercells have no spin, though PBEsol tested the guest's main structures for a moment. The learned potentials PET-OMat-S 1.0 and PET-MAD-S 1.6 proposed structures and shaped the optimiser's steps, and give none of the values. r²SCAN relaxed them with quicker settings: a coarse 2×2×2 k-mesh, a smearing of 0.2 eV, a cutoff of 400 eV, and softer PAW datasets, some with fewer semicore shells. Those also gave the guest's force constants, by central differences with the host held still. Its final energies are single points at 500 eV, with the recommended or harder datasets, on a 5×5×5 mesh in the coarse mesh's density (Harris's energy), extrapolated from a smearing of 0.1 eV to none. For those each structure was given any symmetry that it had within 0.1 Å, and stretched to those datasets' lattice, which was relaxed at 800 eV. r²SCAN+rVV10, PBEsol and RPBE gave single points at those structures on the coarse mesh, stretched to each one's own lattice (for r²SCAN+rVV10 only to first order, by the pressure), and take r²SCAN's correction for the mesh and its force constants. Each relaxed its own gases and elements.", "search": "Each potential relaxed the guest from starts all over the crystal and within 2.8 Å of each vacancy, and shook the lowest forms. r²SCAN screened the unlike low ones by single points, and relaxed the likeliest. A lower form can be missed, and the guest meets no other defect or guest. Twenty random cases were searched again, harder and from another seed but with the same potentials. They gave no lower interstitial, and one trap that was 0.04 eV lower. ", "definitions": "A solution energy is that of putting one guest atom in the crystal, in the lowest form found, and is positive where that costs energy. It's static unless it has the zero-point energies, of the guest and the gas alone. At a vacancy the guest may take the empty site or lie beside it, and the removed atom joins the host. A binding energy is that gained when an interstitial guest meets a vacancy that is already there. A solubility is the guests per host atom in equilibrium with 1 bar of each named gas, for an ideal gas and guests that don't meet. Above about −2 it only says how far the guest's activity must fall for the solution to be dilute, and any compound that the guest forms with the host would cap it. Values at a temperature count the guest's own harmonic vibrations and its equivalent places, but not the host's vibrations, expansion, melting or changes of phase, which can be worth a decade or two. A relaxation volume is the defect's swelling of the crystal at a fixed shape: the rise in the cell's pressure times its volume, over the bulk modulus for an even scaling of the perfect crystal. A free crystal's can differ much where the crystal is anisotropic or its atoms shift under pressure, and a small one even in sign. The strain energy is roughly what the even swelling would release, and hasn't been taken off.", "known_errors": "We found no sound measurement for this sort of guest and host, so these values are unchecked. In tests, a still finer mesh moved solution and binding energies by up to 0.07 eV (6%) in eight cases, harder datasets at 600 eV by up to 0.04 eV (1%) in six, and a self-consistent density moved five solution energies by up to 0.03 eV (1%). Seventeen metals' vacancies were within 3% of a second program's. The fine mesh's own correction can be 0.6 eV (20 to 60%), so the other methods, which borrow it, aren't wholly independent. The cell's size wasn't tested. Relaxation volumes come from the coarse mesh, and were up to 12% off for five interstitials, and probably about 20% for copper's vacancy, though one doubtful test gave 50%.", "host": {"name": "W", "structure": "body-centred cubic", "space_group": "Im-3m (229)", "r²SCAN lattice constants, Å": [3.173, 3.173, 3.173], "r²SCAN bulk modulus, under a uniform stretch with no relaxation, GPa": 321, "supercell": "108 sites, about 13 Å or more from their images"}, "forms": {"as an interstitial": {"solution energy, eV": {"from P₂ gas": {"static": {"r²SCAN": 4.85, "r²SCAN+rVV10": 4.78, "PBEsol": 4.43, "RPBE": 4.79}, "with zero-point energies": {"r²SCAN": 4.92, "r²SCAN+rVV10": 4.84, "PBEsol": 4.49, "RPBE": 4.86}}, "from PH₃, leaving H₂": {"static": {"r²SCAN": 5.82, "r²SCAN+rVV10": 5.75, "PBEsol": 5.5, "RPBE": 5.59}, "with zero-point energies": {"r²SCAN": 5.67, "r²SCAN+rVV10": 5.61, "PBEsol": 5.36, "RPBE": 5.46}}}, "agreement": "r²SCAN, r²SCAN+rVV10, PBEsol and RPBE put the static solution energy from P₂ gas from 4.43 to 4.85 eV, a spread of 9% of r²SCAN's value.", "log₁₀ of the solubility in this form": {"under P₂": {"100 °C": {"r²SCAN": -70.8, "r²SCAN+rVV10": -69.8, "PBEsol": -65.1, "RPBE": -70.0}, "400 °C": {"r²SCAN": -41.3, "r²SCAN+rVV10": -40.8, "PBEsol": -38.2, "RPBE": -40.9}, "800 °C": {"r²SCAN": -27.6, "r²SCAN+rVV10": -27.3, "PBEsol": -25.6, "RPBE": -27.3}}, "under PH₃ and H₂": {"100 °C": {"r²SCAN": -77.1, "r²SCAN+rVV10": -76.2, "PBEsol": -72.8, "RPBE": -74.2}, "400 °C": {"r²SCAN": -42.4, "r²SCAN+rVV10": -41.9, "PBEsol": -40.0, "RPBE": -40.8}, "800 °C": {"r²SCAN": -26.2, "r²SCAN+rVV10": -25.9, "PBEsol": -24.7, "RPBE": -25.2}}}, "r²SCAN's lowest form": {"form": "The guest lies 1.59 Å from the nearest site, which is one of W.", "guest's nearest atoms' distances, Å": {"W": [2.14, 2.14, 2.31, 2.31, 2.31, 2.31]}, "guest's Bader charge, e": -1.12, "guest's Bader volume, Å³": 12.7, "quanta of the guest's vibrations, meV": [52, 52, 83], "relaxation volume, Å³": 19.0, "strain energy of the fixed cell, eV": 0.21, "atoms around the guest (x y z from it, Å)": "W 0.00 0.00 -2.14; W 0.00 0.00 2.14; W -1.63 -1.63 0.00; W 1.63 1.63 0.00; W 1.63 -1.63 0.00; W -1.63 1.63 0.00; W 0.00 -3.18 1.62; W -3.18 0.00 1.62"}}, "at a vacancy": {"lone vacancy's formation energy, eV": {"r²SCAN": 3.56, "r²SCAN+rVV10": 3.71, "PBEsol": 3.41, "RPBE": 3.23}, "solution energy, with the making of the vacancy, eV": {"from P₂ gas": {"static": {"r²SCAN": 0.48, "r²SCAN+rVV10": 0.27, "PBEsol": -0.15, "RPBE": 0.66}, "with zero-point energies": {"r²SCAN": 0.48, "r²SCAN+rVV10": 0.27, "PBEsol": -0.14, "RPBE": 0.66}}, "from PH₃, leaving H₂": {"static": {"r²SCAN": 1.45, "r²SCAN+rVV10": 1.25, "PBEsol": 0.93, "RPBE": 1.47}, "with zero-point energies": {"r²SCAN": 1.24, "r²SCAN+rVV10": 1.04, "PBEsol": 0.72, "RPBE": 1.26}}}, "binding energy, eV": {"static": {"r²SCAN": 7.93, "r²SCAN+rVV10": 8.21, "PBEsol": 7.98, "RPBE": 7.35}, "with zero-point energies": {"r²SCAN": 8.0, "r²SCAN+rVV10": 8.28, "PBEsol": 8.05, "RPBE": 7.42}}, "agreement": "r²SCAN, r²SCAN+rVV10, PBEsol and RPBE put the static binding energy from 7.35 to 8.21 eV, a spread of 11% of r²SCAN's value.", "log₁₀ of the vacancies per host atom that would trap half of the guests": {"100 °C": {"r²SCAN": -108.4, "r²SCAN+rVV10": -112.2, "PBEsol": -109.1, "RPBE": -100.6}, "400 °C": {"r²SCAN": -60.6, "r²SCAN+rVV10": -62.7, "PBEsol": -61.0, "RPBE": -56.2}, "800 °C": {"r²SCAN": -38.4, "r²SCAN+rVV10": -39.7, "PBEsol": -38.6, "RPBE": -35.7}}, "log₁₀ of the solubility in this form, with vacancies in equilibrium": {"under P₂": {"100 °C": {"r²SCAN": -10.5, "r²SCAN+rVV10": -7.7, "PBEsol": -2.0, "RPBE": -12.9}, "400 °C": {"r²SCAN": -7.4, "r²SCAN+rVV10": -5.9, "PBEsol": -2.8, "RPBE": -8.8}, "800 °C": {"r²SCAN": -6.0, "r²SCAN+rVV10": -5.0, "PBEsol": -3.0, "RPBE": -6.8}}, "under PH₃ and H₂": {"100 °C": {"r²SCAN": -16.8, "r²SCAN+rVV10": -14.0, "PBEsol": -9.7, "RPBE": -17.1}, "400 °C": {"r²SCAN": -8.5, "r²SCAN+rVV10": -7.0, "PBEsol": -4.6, "RPBE": -8.7}, "800 °C": {"r²SCAN": -4.5, "r²SCAN+rVV10": -3.6, "PBEsol": -2.1, "RPBE": -4.6}}}, "in r²SCAN": {"form": "The guest is on a site of W, 0.0 Å from its centre.", "guest's nearest atoms' distances, Å": {"W": [2.74, 2.74, 2.74, 2.74, 2.74, 2.74, 2.74, 2.74, 3.17, 3.17, 3.17, 3.17, 3.17, 3.17]}, "guest's Bader charge, e": -0.92, "guest's Bader volume, Å³": 16.2, "quanta of the guest's vibrations, meV": [18, 18, 18], "relaxation volume, Å³": -3.9, "strain energy of the fixed cell, eV": 0.01, "atoms around the guest (x y z from it, Å)": "W -1.58 -1.58 -1.58; W 1.58 -1.58 1.58; W -1.58 1.58 1.58; W -1.58 -1.58 1.58; W 1.58 1.58 -1.58; W 1.58 -1.58 -1.58; W -1.58 1.58 -1.58; W 1.58 1.58 1.58; W 0.00 -3.17 0.00; W -3.17 0.00 0.00; W 0.00 0.00 3.17; W 3.17 0.00 0.00; W 0.00 0.00 -3.17; W 0.00 3.17 0.00"}}}, "run_times": ["a perfect crystal, relaxed in r²SCAN in VASP, 3 runs (1 atoms): 56 to 120 s each on 32 vCPUs (AMD EPYC).", "a perfect crystal, relaxed in PBEsol in VASP, 2 runs (1 atoms): 42 to 55 s each on 32 vCPUs (AMD EPYC).", "a perfect crystal, relaxed in RPBE in VASP, 2 runs (1 atoms): 82 to 168 s each on 32 vCPUs (AMD EPYC, Intel Xeon).", "a perfect crystal, relaxed in r²SCAN+rVV10 in VASP, 2 runs (1 atoms): 68 to 73 s each on 32 vCPUs (AMD EPYC).", "a reference gas, relaxed in r²SCAN in VASP, with its vibrations, 3 runs (2 to 4 atoms): 186 to 377 s each on 16 vCPUs (AMD EPYC).", "a reference gas, relaxed in PBEsol in VASP, with its vibrations, 3 runs (2 to 4 atoms): 65 to 195 s each on 16 vCPUs (AMD EPYC, Intel Xeon).", "a reference gas, relaxed in RPBE in VASP, with its vibrations, 3 runs (2 to 4 atoms): 90 to 153 s each on 16 vCPUs (AMD EPYC).", "a reference gas, relaxed in r²SCAN+rVV10 in VASP, with its vibrations, 3 runs (2 to 4 atoms): 446 to 859 s each on 16 vCPUs (AMD EPYC).", "single points in r²SCAN and r²SCAN+rVV10 in VASP, with Bader charges by critic2, and r²SCAN's levels on the fine mesh, 5 runs (107 to 109 atoms): 2,873 to 4,650 s each on 32 vCPUs (AMD EPYC, Intel Xeon).", "a PBEsol single point in VASP, on the coarse mesh, 5 runs (107 to 109 atoms): 951 to 1,577 s each on 16 vCPUs (AMD EPYC, Intel Xeon).", "a RPBE single point in VASP, on the coarse mesh, 5 runs (107 to 109 atoms): 1,051 to 1,817 s each on 16 vCPUs (AMD EPYC, Intel Xeon).", "a search for forms and paths with the learned potential PET-OMat-S 1.0, which only proposes structures (109 atoms): 289 s on 8 vCPUs (Intel Xeon).", "a search for forms and paths with the learned potential PET-MAD-S 1.6, which only proposes structures (109 atoms): 468 s on 8 vCPUs (AMD EPYC).", "the choice of the next runs, with any further paths from the learned potential PET-OMat-S 1.0, 3 runs: 1 to 2 s each on 4 vCPUs (AMD EPYC).", "a r²SCAN single point in VASP, to screen a proposed structure, 4 runs (107 to 109 atoms): 1,026 to 1,795 s each on 16 vCPUs (AMD EPYC).", "a r²SCAN relaxation in VASP, with the guest's force constants, 2 runs (108 to 109 atoms): 3,598 to 6,480 s each on 32 vCPUs (AMD EPYC).", "a r²SCAN search for a saddle in VASP, with the guest's force constants and a descent to its ends (109 atoms): 8,900 s on 32 vCPUs (AMD EPYC).", "PBEsol single points in VASP, with and without spin, 3 runs (108 to 109 atoms): 2,980 to 4,240 s each on 16 vCPUs (AMD EPYC, Intel Xeon).", "a search for single sites' forms with the learned potential PET-MAD-S 1.6, which only proposes structures (107 atoms): 116 s on 4 vCPUs (AMD EPYC).", "a search for single sites' forms with the learned potential PET-OMat-S 1.0, which only proposes structures (107 atoms): 89 s on 4 vCPUs (AMD EPYC).", "a r²SCAN relaxation in VASP (107 atoms): 1,714 s on 32 vCPUs (AMD EPYC).", "a search for the guest's forms at a vacancy with the learned potential PET-OMat-S 1.0, which only proposes structures (108 atoms): 113 s on 8 vCPUs (AMD EPYC).", "a search for the guest's forms at a vacancy with the learned potential PET-MAD-S 1.6, which only proposes structures (108 atoms): 235 s on 8 vCPUs (AMD EPYC)."]}